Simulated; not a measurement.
{"formula": "Fr2NaTlF6", "space_group": "Fm-3m", "property": "elastic stiffness", "method": {"name": "r²SCAN, from the stresses under strains of about 1% with the atoms relaxed, at 0 K", "program": "dft", "known_error": "In our tests of r²SCAN on semiconductors and insulators without moments, the bulk modulus was typically 6% from the measured one (167 crystals), and the shear modulus 4%, mostly too high (57)."}, "notes": ["The constants are the independent ones, in Voigt's notation.", "The first three moduli are a polycrystal's, as Hill's means of Reuss's and Voigt's bounds, and they give the sound speeds and the Debye temperature. The hydrostatic bulk modulus is a single crystal's, in the limit of zero pressure. The minimum conductivity is Cahill's estimate of what vibrations alone would carry in the same solid fully disordered, at high temperature, and isn't the crystal's.", "An elastically stable crystal can still have unstable vibrations.", "The values leave out spin–orbit coupling.", "The remaining notes are on the crystal's structure and ground state.", "Nearly all the compounds of Fr from which the hull is built are copies of like elements' compounds, so a missing competing phase is likelier than usual.", "The gap of a halide in r²SCAN is typically 25 to 35% too narrow, by our tests.", "With spin–orbit coupling a gap in r²SCAN is usually too narrow, so it needn't be nearer the real one than the gap without."], "values": {"bulk_modulus_GPa": 37.9, "shear_modulus_GPa": 19.3, "young_modulus_GPa": 49.5, "poisson_ratio": 0.28, "elastically_stable": true, "elastic_constants_GPa": {"C11": 60.4, "C12": 26.6, "C44": 21.1}, "density_g_per_cm3": 6.94, "hydrostatic_bulk_modulus_GPa": 37.9, "bulk_modulus_bounds_GPa": [37.9, 37.9], "shear_modulus_bounds_GPa": [19.2, 19.4], "universal_anisotropy_index": 0.05, "bulk_over_shear_modulus": 1.96, "young_moduli_along_x_y_z_GPa": [44.1, 44.1, 44.1], "linear_compressibilities_along_x_y_z_per_TPa": [8.8, 8.8, 8.8], "longitudinal_sound_speed_km_per_s": 3.03, "transverse_sound_speed_km_per_s": 1.67, "mean_sound_speed_km_per_s": 1.86, "debye_temperature_K": 208, "minimum_lattice_thermal_conductivity_W_per_m_K": 0.5}, "structure": {"cell": {"a": 9.101}, "sites": [["Fr", "8c", 0.25, 0.25, 0.25], ["Na", "4a", 0, 0, 0], ["Tl", "4b", 0.5, 0.5, 0.5], ["F", "24e", 0.2597, 0, 0]], "relaxed_in": "r²SCAN", "starting_structure": "a guess, made by putting other elements into another crystal's structure, with its cell estimated from like compounds, by learned potentials and a fit to DFT's volumes"}, "ground_state": {"method": "r²SCAN", "program": "dft", "energy_above_hull_meV_per_atom": 0, "magnetic_order": "none"}, "run_times": {"this_property": ["r²SCAN relaxation in a fixed cell for the elastic constants, 3 runs (10 atoms, 5×5×5 k-mesh): from 17 s (2 steps) to 71 s (4 steps) on 4 vCPUs (Intel Xeon), summing to 2.6 min."]}}